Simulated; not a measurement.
{"property": "local vibrational modes of a defect", "host": "α-quartz SiO₂", "formula": "SiO2", "defect": "Ge on a site of Si paired with an interstitial H", "symbol": "Ge_Si–H_i", "charge": "-1", "space_group_of_the_host": "P3_221", "series": ["Local modes of an interstitial H paired with another defect, in α-quartz SiO₂", "Local modes of Ge_Si–H_i in α-quartz SiO₂, by charge", "Local modes of Ge_Si–H_i(-1) across hosts"], "method": "Every value is calculated by DFT, and not measured, in the plane-wave PAW program VASP 6.6.1, and is in the meta-GGA r²SCAN unless it's under another method's name. The cell has 72 sites, on the lattice of r²SCAN in our DFT code, with one mean-value k-point, a cutoff of 500 eV and the PAW files Ge_d, H_GW, O_GW_new and Si. Its charge has a uniform background, and its forces no correction for that. Each run began with a rough one in PBEsol, from neutral atoms, whose mismatch in charge can set off a BRMIX warning there. The form and spin that it starts from were the lowest at this charge in HSE06, in a search of many sites, shapes and spins in our DFT code, on an earlier build, in which this charge is stable for some Fermi levels. That leaves out states whose carrier spreads into the host's bands. Such a search misses a lower form in about 4% of cases. r²SCAN relaxed that start, and moved the light atom (H#1) by ±0.02 Å along three axes. The other force constants began as the perfect supercell's in r²SCAN, with guessed springs for new bonds. Those that a local mode needs were then calculated, by further moves along it, until at least 95% of it lay along calculated moves. That analysis is by our own code. To compare methods, the screened hybrid HSE06 and the GGAs PBEsol and RPBE were each set to relax the defect in that cell, and to move it there along the highest of those modes, up to three (only the highest of a degenerate set), allowing for a small change in their shape. All keep that one lattice. Each method's own would change its values. A stretch's anharmonic levels solve Schrödinger's equation on r²SCAN's curve along that mode alone. That leaves out its coupling to bends, rotation and the neighbours' own motion, which matters most for H between two atoms or in a strong hydrogen bond. There is no dispersion term, spin–orbit coupling, temperature or zero-point expansion of the lattice.", "lab_check": "For modes of H, r²SCAN passed a check against 43 measured lines, mostly stretches, in Si, Ge, III–V and II–VI compounds and oxides. Taking the anharmonic fundamental where one is given, it was 3.3% off on average and 12% at worst, and its changes between defects in one host were 15% off, with the right sign in all 61 that were over 3%. Ten of those stretches have only a harmonic value, which was 5% too high on average. With the same anharmonic shifts, HSE06 was about 4% off (mostly too high), PBEsol 6% (mostly too low) and RPBE 3%. Over both H and heavier atoms, 45 isotope shifts were 4.6% off. Most of the measured lines were read in abstracts, reviews and tables, and no mode in a gap of the host's bands was among them.", "known_error": "In 95 defects in oxides, nitrides and other crystals with wide gaps, a cell of about twice this size changed local modes by 0.5% on average and 2.6% at most, but for one that relaxed otherwise. A 2×2×2 k-mesh changed those of about 120 defects by 0.2% on average and 3% at most. Harder PAW files at 950 eV changed 115 defects' modes by 0.5% on average and 7% at most. Moving every atom changed three defects' by at most 0.2%. A mode near a band's edge can count as local in one cell and not in another, and one can be missed if it's weakly localised, above all in a gap, or if it lies mostly on a displaced neighbour. Under 1,000 cm⁻¹ HSE06's values, which come from its forces, are now and then rough. ", "definitions": "A local mode here lies outside the perfect crystal's phonon bands (over 1% above their top, or in a gap and 2.5% clear of them), and has at least 30% of its kinetic energy on the light atoms and their neighbours. The defect's other atoms may have modes of their own, which are given apart, and only where they were calculated and lie over 2% above the bands. The point group is that of the atoms within about 3 Å of the defect, to 0.05 Å. Modes that it makes degenerate are given as one, at their mean, since the cell's shape and its k-points can split them, and can lower the point group too. Wavenumbers are harmonic unless they're called anharmonic, and are for each element's commonest isotope. Whether a mode shows in infrared absorption or Raman scattering isn't calculated. A light atom's force constants and own wavenumbers are with every other atom held, along its three principal axes, and aren't lines of a spectrum. Its quartiles are those of the wavenumbers among which its kinetic energy along that axis is shared once all atoms move. Inside the host's bands these are rough, since they rest mostly on the perfect crystal's force constants, and are no sharp lines. A small v is a vacancy.", "notes": ["In the search r²SCAN preferred a somewhat different structure, so in r²SCAN this one may be metastable.", "PBEsol has no value for a mode that may mix strongly with others in that method, or that it found unstable."], "structure_in_r²SCAN": {"shape": "One Ge lies between the sites, with 3 O at 1.86 to 1.88 Å. One H lies between the sites, with 1 O at 0.98 Å. A 4-fold site of Si is empty, 1.55 Å from the Ge and 1.27 Å from the H. Those two atoms are 2.65 Å apart.", "point_group": "C1", "atoms_Å": {"H#1": "0.000 0.000 0.000", "O#2": "0.254 0.643 -0.700", "Ge#3": "0.778 -2.454 0.640", "O#4": "-0.504 -1.161 1.034", "Si#5": "-0.757 0.987 -1.881"}, "largest_force_left_eV/Å": 0.008}, "electrons_in_r²SCAN": {"net_spin_μB": 0, "least_gap_within_one_spin_at_the_k_point_eV": 4.35, "energies_of_other_net_spins_above_it_unrelaxed_eV": {"2 μB": 4.48}}, "top_of_the_host's_phonon_bands_in_r²SCAN": "1226 cm⁻¹, from the force constants of a perfect cell of 144 sites. Those lack the long-range field of the longest longitudinal optical waves, which may lie higher, or in a gap. Without that field a gap among the optical bands can also close, and a mode in it then isn't listed.", "local_modes": [{"r²SCAN_wavenumber_cm⁻¹": 3303, "degeneracy": 1, "lies": "169% above the host's phonon bands", "motion": "It mainly stretches O#2–H#1.", "shares_of_its_kinetic_energy": {"H#1": 0.94, "O#2": 0.06}, "moves_for_a_longest_of_1": {"H#1": "-0.21 -0.66 0.72", "O#2": "0.01 0.04 -0.05"}, "changes_of_bonds_with_those_moves": {"H#1–O#2": 1.06}, "direction_of_H#1's_move": "44° from the c axis", "isotopes_in_r²SCAN": [{"change": "D in place of H at H#1", "wavenumber_cm⁻¹": 2411, "shift_cm⁻¹": -891.4, "ratio_of_H's_to_D's": 1.37}, {"change": "¹⁸O in place of ¹⁶O at O#2", "wavenumber_cm⁻¹": 3291, "shift_cm⁻¹": -11.4}], "anharmonic_in_r²SCAN": {"fundamental_cm⁻¹": "not given, as the stretch pulls on the neighbours too hard for one coordinate to describe it, which makes its harmonic value rough too", "change_in_O#2–H#1_in_Å_and_energy_in_eV": ["-0.264 2.938", "-0.132 0.482", "0.000 0.000", "0.132 0.232", "0.264 0.650", "0.396 1.024", "0.527 1.302", "0.659 1.576"]}, "by_method_cm⁻¹": {"r²SCAN": 3303, "HSE06": 3386, "PBEsol": 3029, "RPBE": 3216}, "methods'_range_as_%_of_their_mean": 11.1}, {"r²SCAN_wavenumber_cm⁻¹": 962, "degeneracy": 1, "lies": "in the gap between the host's phonon bands, from 861 to 1062 cm⁻¹", "motion": "H#1 moves across its bond to O#2: a bend, or wag.", "shares_of_its_kinetic_energy": {"H#1": 0.46, "O#2": 0.29, "Si#5": 0.14}, "moves_for_a_longest_of_1": {"H#1": "-0.91 -0.18 -0.37", "O#2": "0.16 0.00 0.12", "Si#5": "-0.09 0.00 -0.06"}, "direction_of_H#1's_move": "68° from the c axis", "isotopes_in_r²SCAN": [{"change": "D in place of H at H#1", "no_value": "It then mixes with other modes, or no longer counts as local."}, {"change": "¹⁸O in place of ¹⁶O at O#2", "wavenumber_cm⁻¹": 944, "shift_cm⁻¹": -17.8}], "by_method_cm⁻¹": {"r²SCAN": 962, "HSE06": 973, "RPBE": 949}, "methods'_range_as_%_of_their_mean": 2.4}], "light_atoms_in_r²SCAN": [{"atom": "H#1", "neighbours_Å": {"O#2": 0.984}, "nearest_N_O_or_F_that_it_faces": "O#4, at 1.63 Å from it and 2.61 Å from O#2, with an angle of 174° at the H", "principal_axes": [{"axis": "-0.21 -0.66 0.72", "force_constant_eV/Å²": 37.9, "own_wavenumber_cm⁻¹": 3199, "quartiles_cm⁻¹": [3300, 3300, 3300]}, {"axis": "-0.93 -0.11 -0.36", "force_constant_eV/Å²": 3.4, "own_wavenumber_cm⁻¹": 958, "quartiles_cm⁻¹": [960, 960, 1040]}, {"axis": "-0.31 0.75 0.59", "force_constant_eV/Å²": 2.16, "own_wavenumber_cm⁻¹": 764, "quartiles_cm⁻¹": [760, 770, 780]}], "harmonic_zero_point_energy_saved_by_D_meV": 87}], "bonds_by_method_Å": {"H#1–O#2": {"r²SCAN": 0.984, "HSE06": 0.98, "PBEsol": 1.007, "RPBE": 0.992}, "H#1···O#4": {"r²SCAN": 1.634, "HSE06": 1.635, "PBEsol": 1.571, "RPBE": 1.637}}, "host_crystal": {"primitive_cell_Å": ["4.9192 0.0000 0.0000", "-2.4596 4.2602 0.0000", "0.0000 0.0000 5.4160"], "supercell_matrices": {"72 sites": [[-1, -2, -1], [1, 2, -1], [2, 0, -1]]}}, "run_times": ["r²SCAN relaxation, force constants and local modes, in VASP, in the small cell (73 atoms): 2,432 s on 16 vCPUs (Intel Xeon).", "HSE06 relaxation and displacements, in VASP, in the small cell (73 atoms): 4,038 s on 16 vCPUs (Intel Xeon).", "PBEsol relaxation and displacements, in VASP, in the small cell (73 atoms): 528 s on 16 vCPUs (AMD EPYC).", "RPBE relaxation and displacements, in VASP, in the small cell (73 atoms): 344 s on 16 vCPUs (AMD EPYC).", "r²SCAN single point at another spin, in VASP, in the small cell (73 atoms): 638 s on 16 vCPUs (AMD EPYC)."]}